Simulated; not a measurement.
{"formula": "P2O3", "space_group": "P2_1", "property": "orbital make-up of the electronic states", "method": {"name": "r²SCAN+rVV10, with Löwdin's projections of the states", "program": "our DFT code", "known_error": "In our tests on 61 crystals, our DFT code and VASP agreed within 0.05 eV on a centre and 1 point on a share nine times in ten, but another choice of orbitals often changes a share by 10 to 60% of itself, and typically moves a centre by 0.1 eV, or by 0.3 for an early metal's d and 0.7 for a metal's p."}, "notes": ["Our DFT code projects the states on free atoms' orbitals, made orthogonal by Löwdin's method, and our own script averages over energy, so counts and shares are approximate.", "A shell's centre is the mean energy of the middle 80% of its filled states, over all its element's atoms, and its marks are the means around their 10% and 90% points. Its count includes its share of the bonds, so a formally empty shell has one too.", "What a shell has below the lowest energy that is counted, as in the 2s bands of N, O and F, is left out, so its count can be short.", "Energies are from the valence-band top, and states are counted down to −12 eV. A shell may have gaps between its marks, so its centre is a mean and needn't be a level. Weight in a distant band can pull a mark far out, and the centre too.", "The shares of the highest filled and the lowest empty state are means over any states that are degenerate with them. Those within 0.3 eV can differ, since a flatter band nearby can outweigh that state.", "The rest of the states lies in shells that aren't named, such as most elements' outer s, or in no orbital, as between the atoms.", "The remaining notes are on the crystal's structure and ground state.", "The gap in r²SCAN+rVV10 is typically 20 to 30% too narrow, by our tests."], "caution": "The crystal's structure or ground state is in some doubt; see the notes after the results.", "values": {"filled_shells": {"P 3p": {"electrons_per_atom": 1.7, "centre_eV": -5.14, "lower_mark_eV": -9.8, "upper_mark_eV": -1.1}, "O 2p": {"electrons_per_atom": 4.6, "centre_eV": -5.62, "lower_mark_eV": -9.8, "upper_mark_eV": -2.8}}, "shares_within_0.3_eV_of_the_valence_band_top_percent": {"P 3p": 38, "O 2p": 33, "the rest": 29}, "shares_within_0.3_eV_of_the_conduction_band_bottom_percent": {"P 3p": 67, "O 2p": 9, "the rest": 24}, "shares_of_the_highest_filled_state_percent": {"P 3p": 38, "O 2p": 33, "the rest": 29}, "shares_of_the_lowest_empty_state_percent": {"P 3p": 66, "O 2p": 10, "the rest": 24}}, "structure": {"cell": {"a": 7.962, "b": 4.416, "c": 8.155, "beta": 102.82}, "sites": [["P", "2a", 0.0899, 0, 0.1129], ["P", "2a", 0.1214, 0.5478, 0.5689], ["P", "2a", 0.3793, 0.9051, 0.9291], ["P", "2a", 0.4102, 0.432, 0.387], ["O", "2a", 0.0496, 0.8916, 0.556], ["O", "2a", 0.038, 0.2123, 0.9405], ["O", "2a", 0.2367, 0.5827, 0.4232], ["O", "2a", 0.2687, 0.866, 0.0782], ["O", "2a", 0.442, 0.2538, 0.9586], ["O", "2a", 0.4538, 0.2072, 0.5547]], "relaxed_in": "r²SCAN+rVV10", "starting_structure": "a guess, made by putting other elements into another crystal's structure, and relaxing or resizing it with learned potentials"}, "ground_state": {"method": "r²SCAN+rVV10", "program": "our DFT code", "energy_above_hull_meV_per_atom": 165, "magnetic_order": "none"}, "notes_on_the_results": {"notes": ["The remaining notes are on the crystal's structure and ground state.", "The crystal's relaxation moved far from the starting structure."]}, "run_times": {"this_property": ["Our DFT code, r²SCAN+rVV10 single point with density of states (20 atoms, 96 k-points, 637-point k-mesh for the density of states): 83 s on 16 vCPUs (AMD EPYC)."]}}